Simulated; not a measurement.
{"series": "Adsorption of the disubstituted silanes, SiH2X2, on hydroxylated wurtzite ZnO(0001), with 5.6 bridging OH per nm²", "what_changes": "the group X", "about": "These values are gathered from the members' own records, and the series may have further members that aren't given here. A pair of members is compared in the methods that have both. The methods disagree on it if two put it in opposite orders, each by more than any stated margin, and it's otherwise too close to tell if one is within that margin. Signs are counted likewise. A percentage is null where the mean size is within the margin. Agreement between methods doesn't show that they're right.", "quantities": [{"quantity": "adsorption energy, in eV", "methods_and_checks": ["Plane-wave PAW DFT, with one adsorbate in a periodic slab's cell. A learned potential proposed the poses, r²SCAN+rVV10 relaxed the best, and the other functionals took its lowest structure, which they relaxed again on metals and left as it was elsewhere, so another form may be lower in them. Each value is for the lowest structure found in which the adsorbate stays whole, counted from the clean slab and the free adsorbate, and is negative for binding. A member that reacted in every start, or in effect in its lowest structure, is missing. Reactions weren't searched for and no barrier was calculated, so a member with no remark on a lower product may be only metastable too. Members can also differ in their cell, as each one's coverage shows, and unlike surfaces in their slab's thickness and in how fully they're ended."], "members": [{"member": "SiH2Cl2", "note": "0.9 per nm²; Si bonded to the surface's O at 1.72 Å, hydrogen-bonded, with 3 Zn–O bonds of the slab opened; the search also met a lower product of a reaction, at -3.22 eV in r²SCAN+rVV10; its class is unchecked against measurements", "r²SCAN+rVV10": -1.72, "rev-vdW-DF2": -1.51, "RPBE-D3": -1.57, "HSE06-D3": -1.9, "ωB97M-V": -1.63}, {"member": "SiH2I2", "note": "0.9 per nm²; Si bonded to the surface's O at 1.73 Å, hydrogen-bonded, with 3 Zn–O bonds of the slab opened; the search also met a lower product of a reaction, at -5.50 eV in r²SCAN+rVV10; its class is unchecked against measurements", "r²SCAN+rVV10": -1.76, "rev-vdW-DF2": -1.5, "RPBE-D3": -1.65, "HSE06-D3": -2.06, "ωB97M-V": -1.74}, {"member": "SiH2(NEt2)2", "note": "0.7 per nm²; Si bonded to the surface's O at 1.62 Å, with 6 Zn–O and 1 O–H bonds of the slab opened; its class is unchecked against measurements", "r²SCAN+rVV10": -2.05, "rev-vdW-DF2": -1.56, "RPBE-D3": -2.26, "HSE06-D3": -2.06, "ωB97M-V": -1.9}, {"member": "SiH2(NHtBu)2", "note": "0.7 per nm²; Si bonded to the surface's O at 1.71 Å, hydrogen-bonded, with 6 Zn–O bonds of the slab opened; its class is unchecked against measurements", "r²SCAN+rVV10": -2.19, "rev-vdW-DF2": -1.85, "RPBE-D3": -2.46, "HSE06-D3": -2.34, "ωB97M-V": -2.07}], "agreement": {"margin": 0.05, "all methods": {"on_each_member's_sign": {"agree": 4, "disagree": 0}, "on_each_pair's_order": {"agree": 3, "disagree": 0, "too_close_to_tell": 3}}, "rev-vdW-DF2 against r²SCAN+rVV10": {"on_each_member's_sign": {"agree": 4, "disagree": 0}, "on_each_pair's_order": {"agree": 4, "disagree": 0, "too_close_to_tell": 2}, "mean_difference": 0.325, "mean_absolute_difference_as_percent_of_the_mean_size": 16.8, "mean_absolute_difference_in_changes_between_members_as_percent_of_their_mean_size": 54.1}, "RPBE-D3 against r²SCAN+rVV10": {"on_each_member's_sign": {"agree": 4, "disagree": 0}, "on_each_pair's_order": {"agree": 5, "disagree": 0, "too_close_to_tell": 1}, "mean_difference": -0.055, "mean_absolute_difference_as_percent_of_the_mean_size": 9.6, "mean_absolute_difference_in_changes_between_members_as_percent_of_their_mean_size": 92.9}, "HSE06-D3 against r²SCAN+rVV10": {"on_each_member's_sign": {"agree": 4, "disagree": 0}, "on_each_pair's_order": {"agree": 4, "disagree": 0, "too_close_to_tell": 2}, "mean_difference": -0.16, "mean_absolute_difference_as_percent_of_the_mean_size": 8.3, "mean_absolute_difference_in_changes_between_members_as_percent_of_their_mean_size": 52.9}, "ωB97M-V against r²SCAN+rVV10": {"on_each_member's_sign": {"agree": 4, "disagree": 0}, "on_each_pair's_order": {"agree": 5, "disagree": 0, "too_close_to_tell": 1}, "mean_difference": 0.095, "mean_absolute_difference_as_percent_of_the_mean_size": 4.9, "mean_absolute_difference_in_changes_between_members_as_percent_of_their_mean_size": 24.7}}}]}